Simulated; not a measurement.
{"reaction": "RuCp2 + SiCl(OSiH3)3 → RuCpCl + Si(OSiH3)3(cyclo[CHCHCHCHCH])", "site": "SiCl(OSiH3)3 stands for a chloride. The surface is silica.", "what": "Exchange. It breaks Ru–C and Si–Cl, and makes Ru–Cl and Si–C.", "abbreviations": {"Cp": "cyclopentadienyl, C5H5"}, "about": "In area-selective deposition, unwanted growth often starts at a few sites or flaws of the surface that should stay bare. This is one first reaction at such a site, of a precursor, a fragment of one, an inhibitor, a co-reactant or a by-product. The second reactant is a small molecule that stands for one site of a surface, and its other groups only cap the bonds that would go on into the solid. It's free in the gas, so it lacks the solid's stiffness, crowding and neighbouring sites, and a cap that bends round and binds can set a value or a trend. Each molecule is taken as a monomer, though some dimerise, as many of Al's do. The entropies and rates are those of two free molecules, so they don't give a chance of sticking to a surface. The reaction was listed by rule, so the same pair may react faster in another way, and its molecules may never have been made. A complex may be held by a cap, and needn't be the lowest. Formulas show which atoms were joined at the start, and no multiple bonds.", "method": {"program": "PySCF 2.15.1, in Gaussian basis sets with density fitting. Elements beyond Kr have scalar-relativistic core potentials, and lighter ones no relativity.", "search": "The learned potential OrbMol-v2 searched each molecule's shapes, conformers and spins. It sought the path from random guesses with the bonds half made, and by drawing the free molecules together, and followed each saddle down on both sides. Isomers of one complex are taken to interconvert freely.", "structures": "The lowest few forms of each molecule and the lowest path's saddles were relaxed in ωB97X-D3(BJ), in def2-TZVP with def2-SVP on C and H. So were that path's intermediates, and the reactants' complex and the deepest one where the potential binds them by over 34 kJ/mol, in one whole spin. That functional also gave the harmonic vibrations (by finite differences), the dipoles, the Mayer bond orders and the Hirshfeld charges, whose free atoms are spherical, spin-restricted Hartree–Fock ones.", "energies": "Single points on those structures in def2-TZVPD, with no counterpoise correction. ωB97M-V is the main method, and each molecule has the spin that is lowest in it. Open shells are unrestricted, and so is a singlet saddle, pair's complex or molecule with a partly filled d shell, where ωB97X-D3(BJ) finds that lower. Those states were tested for stability only in that functional, from which the others start. The d⁰ molecules of Cr, Ru and Os were tested too, unless a doubt says otherwise, but are taken as open shells only where all four functionals prefer that by 8 kJ/mol or more, since exact exchange favours it. Other singlet molecules are restricted and untested. r²SCAN has no exact exchange, and usually puts barriers too low. Spin–orbit coupling is left out, but for the levels of free O, OH and halogen atoms, which are from separate first-order PBE0 runs in our DFT code.", "thermal_terms": "Ideal gases at 1 bar, of rigid rotors with unscaled harmonic vibrations, each in one conformer. The entropy of modes under about 100 cm⁻¹ is damped by Grimme's formula. All the methods share these terms.", "rates": "Transition-state theory from the free reactants over each saddle, with Eckart's tunnelling. That is in series with their meeting, as hard spheres 5 Å across, and with the products' parting, by detailed balance with such a meeting (or for a single product, with its falling apart at kT/h). They're forward rates, in the limit of high pressure, with any complex in a steady state. An error of 10 kJ/mol changes one eightfold at 300 °C. The shared entropies' error can be tenfold too, and isn't in the spread."}, "known_errors": ["Against measurements on small molecules, ωB97M-V missed three of our five marks. Its reaction enthalpies are off by 7 kJ/mol on average (8%) in 27 cases with no transition metal, which passed, and by 20 (24%) in 14 with one, which missed. Its 16 rates of abstraction are off threefold on average, which passed. Its 12 other rates are off twentyfold, and their changes between like cases by 106%, which missed. The worst are its only two of transition metals: Ti(NMe2)4 with NH3 is ten million times too slow, for no known reason, and Fe(CO)4 with H2, which changes spin, 20,000 times too fast. Its 20 activation energies are off by 7 kJ/mol (42%), which missed. In that order CCSD(T), which lacks that Ti case, is off by 6%, 16%, elevenfold, eightfold and 21%. Four more cases have no calculated rate. Nearly all the rates are of silanes and germanes, and none is of Mo, W, Ru, Rh or Ir, nor of an exchange between centres, a silylation, an addition to an oxo or a transfer of O.", "In 47 random cases with a rate, most of them small, a separate search from other random starts gave one over ten times higher in 1 (2%), by 300,000 times, and over ten times lower in 2.", "DFT refines only the potential's lowest saddle for a stage, unless that fails. ", "No site's model was checked against a measurement on a surface. So a small difference between two sites may be chance."], "molecules": {"RuCp2": {"spin": "singlet", "reacting_bonds": ["Ru–C 2.17 Å, order 0.49; summed over that group's 5 donor atoms, 2.44"], "charges_e": ["Ru +0.30"], "dipole_D": 0.0, "symmetry_number": 10}, "SiCl(OSiH3)3": {"spin": "singlet", "reacting_bonds": ["Si–Cl 2.06 Å, order 1.12"], "charges_e": ["Si +0.57"], "dipole_D": 0.12, "symmetry_number": 3}, "RuCpCl": {"spin": "singlet", "reacting_bonds": ["Ru–Cl 2.25 Å, order 0.89"], "charges_e": ["Ru +0.32"], "dipole_D": 4.54, "symmetry_number": 1}, "Si(OSiH3)3(cyclo[CHCHCHCHCH])": {"spin": "singlet", "reacting_bonds": ["Si–C 1.87 Å, order 0.98"], "charges_e": ["Si +0.56"], "dipole_D": 0.71, "symmetry_number": 1}}, "reaction_enthalpy_at_298_K_kJ_mol": {"ωB97M-V": 262.9, "PW6B95-D3(BJ)": 262.1, "PBE0-D3(BJ)": 258.2, "r²SCAN-D4": 254.1, "range": "8.8 kJ/mol, 3% of their mean size", "signs": "agree"}, "of_which_zero_point_kJ_mol": -3.0, "reaction_entropy_at_298_K_J_mol_K": 44.9, "ωB97M-V_reaction_free_energy_at_1_bar_kJ_mol": {"100 °C": 246.1, "200 °C": 241.4, "300 °C": 236.8, "400 °C": 232.1}, "paths": [{"whole_spin": "singlet", "tries": 248, "path": "The lowest found. A lower one may exist.", "stages": [{"imaginary_mode_cm-1": "108i", "enthalpy_over_the_free_reactants_at_298_K_kJ_mol": {"ωB97M-V": 215.9, "PW6B95-D3(BJ)": 205.8, "PBE0-D3(BJ)": 211.5, "r²SCAN-D4": 206.3, "range": "10.1 kJ/mol, 5% of their mean size", "signs": "agree"}, "of_which_zero_point_kJ_mol": 4.8, "entropy_at_298_K_J_mol_K": -216.3, "parting": ["Ru–C 2.17 Å, order 0.49; summed over that group's 5 donor atoms, 2.04", "Si–Cl 2.84 Å, order 0.29"], "forming": ["Ru–Cl 3.14 Å, order 0.18", "Si–C 1.93 Å, order 0.86"], "charge_on_the_first_reactants_atoms_e": 0.53, "structure_Å": "Ru 0.00 0.00 0.00; C -1.45 -0.67 -1.40; H -2.49 -0.86 -1.14; C -0.91 0.56 -1.88; H -1.46 1.49 -2.04; C 0.49 0.36 -2.11; H 1.20 1.13 -2.41; C 0.84 -0.97 -1.78; H 1.84 -1.40 -1.82; C -0.36 -1.61 -1.31; H -0.44 -2.65 -0.98; C -0.94 0.78 1.82; H -1.78 1.48 1.83; C 0.48 1.18 2.09; H 0.62 1.54 3.13; C 1.20 -0.12 1.90; H 2.29 -0.22 1.92; C 0.29 -1.17 1.85; H 0.54 -2.23 1.82; C -1.05 -0.62 1.80; H -1.97 -1.20 1.74; Si 3.89 3.13 2.14; H 4.67 3.48 0.94; H 4.11 1.73 2.57; H 4.34 4.01 3.26; O 2.28 3.48 2.00; Si 0.92 2.90 1.34; Cl 2.80 1.41 -0.18; O 0.60 3.35 -0.19; Si 1.56 4.01 -1.36; H 2.88 4.43 -0.85; H 0.83 5.22 -1.83; H 1.69 3.12 -2.54; O -0.30 3.69 2.15; Si -1.35 4.81 1.57; H -2.10 5.36 2.73; H -2.32 4.18 0.64; H -0.65 5.92 0.87"}], "lowest_complexes_found": [{"what": "the products' complex", "enthalpy_over_the_free_reactants_at_298_K_kJ_mol": {"ωB97M-V": 118.9, "PW6B95-D3(BJ)": 124.8, "PBE0-D3(BJ)": 110.0, "r²SCAN-D4": 105.0, "range": "19.8 kJ/mol, 17% of their mean size", "signs": "agree"}, "entropy_at_298_K_J_mol_K": -188.0, "parting": ["Ru–C 5.10 Å, order 0.00", "Si–Cl 3.60 Å, order 0.06"], "forming": ["Ru–Cl 2.37 Å, order 0.71", "Si–C 1.87 Å, order 0.99"], "other_bonds_between_the_two": ["Ru–Si 2.20 Å, order 0.75", "Ru–H 1.71 Å, order 0.40", "Ru–H 1.72 Å, order 0.39"], "charge_on_the_first_reactants_atoms_e": 0.25}]}], "rates": {"°C": [100, 200, 300, 400], "log10_rate_constant_cm3_per_molecule_and_s": {"ωB97M-V": [-47.8, -41.1, -36.7, -33.6], "PW6B95-D3(BJ)": [-46.4, -40.0, -35.8, -32.8], "PBE0-D3(BJ)": [-47.2, -40.7, -36.3, -33.2], "r²SCAN-D4": [-46.5, -40.1, -35.9, -32.8], "range": [1.4, 1.1, 0.9, 0.8]}, "ωB97M-V_log10_chance_per_collision": [-38.2, -31.5, -27.1, -24.0], "ωB97M-V_limited_at_300_°C_by": "a saddle", "ωB97M-V_tunnelling_factor_at_the_highest_saddle": [1.0, 1.0, 1.0, 1.0]}, "run_times": ["search over shapes, conformers and spins, with the learned potential OrbMol-v2, 3 runs (12 to 21 atoms): 42 to 160 s each on 4 vCPUs (AMD EPYC, Intel Xeon).", "ωB97X-D3(BJ) relaxations and vibrations, and single points in four functionals, in PySCF, 2 runs (12 to 21 atoms): 1,291 to 1,878 s each on 8 vCPUs (AMD EPYC).", "ωB97X-D3(BJ) relaxations and vibrations, and single points in four functionals, in PySCF, 2 runs (17 to 26 atoms): 846 to 2,479 s each on 16 vCPUs (AMD EPYC).", "search over shapes, conformers and spins, with the learned potential OrbMol-v2 (26 atoms): 172 s on 16 vCPUs (AMD EPYC).", "search for a reaction's path, with the learned potential OrbMol-v2, 2 runs (38 atoms): 2,438 to 4,069 s each on 16 vCPUs (AMD EPYC, Intel Xeon).", "ωB97X-D3(BJ) saddle search and vibrations, and single points in four functionals, in PySCF (38 atoms): 12,409 s on 32 vCPUs (AMD EPYC).", "ωB97X-D3(BJ) relaxation of a complex, its vibrations, and single points in four functionals, in PySCF (38 atoms): 12,940 s on 32 vCPUs (AMD EPYC)."]}